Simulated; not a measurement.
{"formula": "Ra2ScO3Cl", "space_group": "P4/nmm", "property": "band gap", "method": {"name": "HSE06, without phonons or spin–orbit coupling, but for the values that name the coupling", "program": "dft", "known_error": "In our tests on crystals other than halides to which it gave 4 to 6 eV, HSE06 missed 14 measured band gaps by 0.4 eV on average, nearly always too narrow, and 28 edges of absorption by as much, either way."}, "notes": ["The change that spin–orbit coupling makes to the gap is from HSE06 made self-consistent with it.", "The remaining notes are on the crystal's structure and ground state.", "Nearly all the compounds of Ra from which the hull is built are copies of like elements' compounds, so a missing competing phase is likelier than usual."], "values": {"band_gap_eV": 5.01, "gap_type": "indirect", "valence_top_at": "A", "conduction_bottom_at": "Γ", "least_direct_gap_eV": 5.25, "least_direct_gap_at": "Γ", "band_gap_with_spin_orbit_eV": 5.02, "least_direct_gap_with_spin_orbit_eV": 5.17}, "structure": {"origin_choice": 2, "cell": {"a": 4.265, "c": 15.391}, "sites": [["Ra", "2c", 0.25, 0.25, 0.0963], ["Ra", "2c", 0.25, 0.25, 0.3494], ["Sc", "2c", 0.25, 0.25, 0.7883], ["O", "2c", 0.25, 0.25, 0.9154], ["O", "4f", 0.75, 0.25, 0.2317], ["Cl", "2c", 0.25, 0.25, 0.5764]], "relaxed_in": "r²SCAN", "starting_structure": "a guess, made by putting other elements into another crystal's structure, with its cell estimated from like compounds, by learned potentials and a fit to DFT's volumes"}, "ground_state": {"method": "r²SCAN", "program": "dft", "energy_above_hull_meV_per_atom": 0, "band_gap_eV": 4.02, "band_gap_with_spin_orbit_eV": 4.04, "magnetic_order": "none"}, "run_times": {"this_property": ["HSE06 single point with band energies, 2 runs (14 atoms): 7 s (18 k-points, bands at 2 k-points) and 13 s (16 k-points, bands at 1 k-point) on 16 vCPUs.", "HSE06+SOC single point with band energies (14 atoms, 16 k-points, bands at 1 k-point): 9.9 min on 32 vCPUs (Intel Xeon).", "Together these used 5.4 vCPU-hours."]}}